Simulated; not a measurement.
{"formula": "Ba3Pt4Zn7", "space_group": "C2/m", "property": "plasma frequency and Fermi velocity", "method": {"name": "r²SCAN", "program": "The DFT code and BoltzTraP2 26.3.1", "known_error": "In our tests on 28 metals, its plasma frequencies missed the measured ones by 13% in the median and were mostly too high, most of all in the magnets Fe and FeSn, at 1.7 and 2.6 times the measured."}, "notes": ["BoltzTraP2 interpolated the bands from 3770 irreducible k-points. The sums over the Fermi surface are at 300 K, without spin–orbit coupling. The plasma frequency is Drude's, unscreened. All electrons are taken to have one mean free path λ, which isn't calculated. Correlations that make electrons heavier are left out."], "caution": "The crystal's structure or ground state is in some doubt; see the notes after the results.", "structure": {"cell": {"a": 16.923, "b": 4.444, "c": 10.877, "beta": 130.96}, "sites": [["Ba", "2a", 0, 0, 0], ["Ba", "4i", 0.2961, 0, 0.3103], ["Pt", "4i", 0.0992, 0, 0.8012], ["Pt", "4i", 0.3157, 0, 0.6203], ["Zn", "2c", 0, 0, 0.5], ["Zn", "4i", 0.1106, 0, 0.3824], ["Zn", "4i", 0.2998, 0, 1.0138], ["Zn", "4i", 0.5064, 0, 0.7475]], "relaxed_in": "r²SCAN", "starting_structure": "a guess, made by putting other elements into a known structure and scaling its cell"}, "values": {"plasma_frequency_eV": 3.18, "rms_fermi_velocity_1e5_m_per_s": 4.6, "resistivity_times_mean_free_path_1e-16_ohm_m2": 24.5, "lowest_plasma_frequency_eV": 2.09, "highest_plasma_frequency_eV": 3.67, "resistivity_times_mean_free_path_along_best_axis_1e-16_ohm_m2": 19.0, "resistivity_times_mean_free_path_along_worst_axis_1e-16_ohm_m2": 49.6}, "ground_state": {"method": "r²SCAN", "program": "dft", "energy_above_hull_meV_per_atom": 49, "magnetic_order": "none"}, "notes_on_the_results": {"notes": ["The plasma frequency is 3.67 eV along b, 3.52 at 14° from the normal to the bc plane and 2.09 at 14° from c, with a root mean square of 3.18. On their own k-mesh, these sums have 0.40 states per eV and atom at the Fermi level.", "The resistivity times λ is 19.0 × 10⁻¹⁶ Ω m² along b, 20.0 at 12° from the normal to the bc plane and 49.6 at 12° from c, with a harmonic mean of 24.5.", "The remaining notes are on the crystal's structure and ground state.", "The crystal's relaxation moved far from the starting structure."]}, "run_times": {"this_property": ["r²SCAN single point with band energies, 12 runs (14 atoms, 135 k-points): from 14 s (bands at 85 k-points) to 74 s (bands at 1,257 k-points) on 16 vCPUs (AMD EPYC), summing to 8.6 min.", "BoltzTraP2, band interpolation and Boltzmann transport, 4 runs (14 atoms, 8 bands): from 3 s (85 irreducible k-points) to 8 s (1,411 irreducible k-points) on 4 vCPUs (Intel Xeon), summing to 20 s.", "BoltzTraP2, band interpolation and Boltzmann transport (14 atoms, 8 bands, 3,770 irreducible k-points): 47 s on 32 vCPUs (AMD EPYC).", "Together these used 2.7 vCPU-hours."]}}